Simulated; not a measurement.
{"material": "F-43m AlAs(110) on P-3m1 Mg₃Sb₂(0001)", "family": "junctions of semiconductors and insulators", "design": {"substrate": "Mg3Sb2", "film": "AlAs", "fit": 1}, "method": "One abrupt interface between two stoichiometric slabs in vacuum, at 0 K, with the film strained to the substrate. Indices are on the axes of each space group's standard setting. Each crystal was relaxed beforehand in r²SCAN+rVV10 in VASP. The learned potential PET-MAD ranked its faces and endings, and with D3 chose the arrangement, and but for magnetic metals and some other magnets set the film's thinning and inner displacements and each slab's far face, which DFT holds as they are. r²SCAN+rVV10 in our DFT code (PAW, 480 eV, dipole correction) relaxed up to 6 Å on each side of the interface, and the same atoms of each slab alone, for up to three pairs of endings. The values are those of the pair with the highest work of separation less the cost of its two cuts, which is the potential's less what the bare slabs gain in DFT. Band edges are those of the unstrained bulk crystals in HSE06, plus any spin–orbit shift from r²SCAN in VASP, lined up by the atoms' potentials in each slab's middle, and followed to the interface along any field there.", "check_against_measurements": {"summary": "The valence offsets were compared with published measurements on 103 pairs, whatever face was measured, and the conduction offsets on 40, many of them derived from measured gaps. They were 0.91 and 0.93 eV off (root mean square). Half of the valence offsets were within 0.38 eV, but 19 missed by over 1 eV, and the worst by 3.9 eV. Sorted afterwards, those with a face that is said to be made neutral by a partly filled plane, or with a warning of a field, did no better than predicting no change, and those with a gap of over 6 eV were about 1.2 eV off. The work and the dipole are unchecked. About a fifth of the library was added after this comparison: most of its magnets, ordered alloys and semimetals, every crystal of over 24 atoms, and those with Pr, Nd or a noble gas.", "properties": {"valence offset": {"bar": "missed, with a mean error in a change of 0.92 eV, against a bar of 0.35 and 1.76 for predicting no change", "least_change_taken_as_resolved": "0.95 eV"}, "conduction offset": {"bar": "missed, with a mean error in a change of 0.70 eV, against a bar of 0.35 and 1.42 for predicting no change", "least_change_taken_as_resolved": "0.95 eV"}}}, "known_limit": "Our DFT code often warns that a k-mesh, which is shifted off Γ, lacks the crystal's symmetry. For 107 bulk crystals with that warning, the HSE06 gaps were within 0.1 eV of VASP's. Its effect on the slabs is untested.", "warnings": ["Nothing tests how far the two crystals would react in time, or whether this interface could be grown. Other faces, endings or oxygen contents can give very different values."], "substrate": {"formula": "Mg3Sb2", "space_group": "P-3m1", "lattice_lengths_A": [4.559, 4.559, 7.203], "face": "(0001)", "cells_in_the_ending": 1, "outer_planes_before_relaxing": "Mg, Sb at 1.0 Å, Mg at 2.6 Å", "on_the_relaxed_bare_face": "each element's outermost atom lies at a depth of 0.0 Å for Mg and 0.7 Å for Sb", "hse06_gap_eV": 0.52, "r2scan_rvv10_gap_without_spin_orbit_coupling_eV": 0.54, "spin_orbit_coupling_included": true, "bare_ionisation_energy_eV": 3.57, "bare_electron_affinity_eV": 3.05}, "film": {"formula": "AlAs", "space_group": "F-43m", "lattice_lengths_A": [5.667, 5.667, 5.667], "face": "(110)", "cells_in_the_ending": 1, "outer_planes_before_relaxing": "AlAs, AlAs at 2.0 Å", "on_the_relaxed_bare_face": "each element's outermost atom lies at a depth of 0.0 Å for As and 0.7 Å for Al", "note": "The lattice lengths are the unstrained crystal's, and the bare levels the strained film's.", "hse06_gap_eV": 1.98, "r2scan_rvv10_gap_without_spin_orbit_coupling_eV": 1.76, "spin_orbit_coupling_included": true, "bare_ionisation_energy_eV": 5.74, "bare_electron_affinity_eV": 3.76}, "fit": "4 cells of AlAs(110) on 5 of Mg₃Sb₂(0001), with [1-10] along [1-100], in 90.0 Å² and 172 atoms; the film is strained by +0.6% and −1.5% in the plane and +0.1% along its normal", "values": {"valence_offset_eV": -0.6, "conduction_offset_eV": 0.86, "work_of_separation_J_per_m2": 0.9, "shortest_distance_across_A": 2.54, "interface_dipole_eV": 1.57, "alignment": "straddling (type I), with the lower conduction edge in Mg₃Sb₂ and the higher valence edge in Mg₃Sb₂"}, "standard_errors": {}, "definitions": {"valence_offset_eV": "The film's valence edge less the substrate's.", "conduction_offset_eV": "The film's conduction edge less the substrate's.", "work_of_separation_J_per_m2": "The energy to part the interface into two relaxed slabs, with the film still strained.", "shortest_distance_across_A": "The shortest distance between an atom of the substrate and one of the film.", "interface_dipole_eV": "How far joining raises the film's levels against the substrate's, from where a common vacuum level puts them."}, "search": ["the learned potential PET-MAD, with D3's dispersion, relaxed 32 placings, and has a work of separation of 0.97 J/m² for this one", "Mg₃Sb₂ ends, before relaxing and in one cell of its face, in Mg, Sb at 1.0 Å, Mg at 2.6 Å", "AlAs ends, before relaxing and in one cell of its face, in AlAs, AlAs at 2.0 Å"], "other_endings": [], "bonding": "shortest distance across 2.54 Å (As–Mg, the film's atom first); contacts within 1.17 times their covalent radii and 0.7 Å of both atoms' shortest: As–Mg 5.6 per nm² at 2.54–2.78 Å, Al–Sb 3.3 per nm² at 2.83–2.91 Å, Al–Mg 1.1 per nm² at 3.00 Å", "structure": {"cell_A": [[0.0, 7.897, 0.0], [-11.398, -3.948, 0.0], [0.0, 0.0, 60.48]], "symbols": "Mg Sb Mg Sb Mg Mg Sb Mg Sb Mg Mg Sb Mg Sb Mg Mg Sb Mg Sb Mg Mg Sb Mg Sb Mg Mg Sb Mg Sb Mg Mg Sb Mg Sb Mg Mg Sb Mg Sb Mg Mg Sb Mg Sb Mg Mg Sb Mg Sb Mg Mg Sb Mg Sb Mg Mg Sb Mg Sb Mg Mg Sb Mg Sb Mg Mg Sb Mg Sb Mg Mg Sb Mg Sb Mg Mg Sb Mg Sb Mg Mg Sb Mg Sb Mg Mg Sb Mg Sb Mg Mg Sb Mg Sb Mg Mg Sb Mg Sb Mg Al As Al As Al As Al As Al As Al As Al As Al As Al As Al As Al As Al As Al As Al As Al As Al As Al As Al As Al As Al As Al As Al As Al As Al As Al As Al As Al As Al As Al As Al As Al As Al As Al As Al As Al As Al As", "substrate_atoms": 100, "positions_from_the_learned_potential_A": [[-6.84, 1.32, 7.78], [-9.12, 2.64, 8.49], [-9.11, 0.0, 10.23], [-6.84, 1.32, 11.82], [-9.12, 2.63, 12.82], [-6.84, 1.32, 14.74], [-9.12, 2.63, 15.74], [-9.12, 0.0, 17.38], [-6.84, 1.32, 19.02], [-9.12, 2.63, 20.02], [-6.84, 1.32, 21.94], [-9.12, 2.63, 22.95], [-9.12, 0.0, 24.58], [-6.84, 1.32, 26.22], [-9.12, 2.63, 27.23], [-6.84, 1.32, 29.14], [-9.17, 2.63, 30.35], [-8.56, 0.05, 31.95], [-6.8, 1.44, 33.89], [-9.32, 2.97, 34.08], [-2.28, 1.32, 7.78], [-4.56, 2.64, 8.49], [-4.55, 0.0, 10.23], [-2.28, 1.32, 11.82], [-4.56, 2.63, 12.82], [-2.28, 1.32, 14.74], [-4.56, 2.63, 15.74], [-4.56, 0.0, 17.38], [-2.28, 1.32, 19.02], [-4.56, 2.63, 20.02], [-2.28, 1.32, 21.94], [-4.56, 2.63, 22.95], [-4.56, 0.0, 24.58], [-2.28, 1.32, 26.22], [-4.56, 2.63, 27.23], [-2.28, 1.32, 29.14], [-4.58, 2.58, 30.19], [-4.64, -0.09, 31.39], [-1.76, 1.63, 33.67], [-4.4, 2.9, 34.16], [-4.56, 5.27, 7.78], [-6.84, -1.31, 8.49], [-6.83, 3.95, 10.23], [-4.56, 5.26, 11.82], [-6.84, -1.32, 12.82], [-4.56, 5.26, 14.74], [-6.84, -1.32, 15.74], [-6.84, 3.95, 17.38], [-4.56, 5.26, 19.02], [-6.84, -1.32, 20.02], [-4.56, 5.26, 21.94], [-6.84, -1.32, 22.95], [-6.84, 3.95, 24.58], [-4.56, 5.26, 26.22], [-6.84, -1.32, 27.23], [-4.56, 5.26, 29.14], [-6.87, -1.32, 30.03], [-6.81, 3.93, 31.78], [-4.5, 5.34, 32.82], [-5.76, -1.06, 34.79], [-9.12, -2.63, 7.78], [-0.0, 2.64, 8.49], [-11.39, -3.94, 10.23], [-9.12, -2.63, 11.82], [0.0, 2.63, 12.82], [-9.12, -2.63, 14.74], [0.0, 2.63, 15.74], [0.0, 0.0, 17.38], [-9.12, -2.63, 19.02], [0.0, 2.63, 20.02], [-9.12, -2.63, 21.94], [0.0, 2.63, 22.95], [0.0, 0.0, 24.58], [-9.12, -2.63, 26.22], [0.0, 2.63, 27.23], [-9.12, -2.63, 29.14], [-11.37, -1.31, 30.23], [-0.23, 0.01, 31.74], [-8.28, -2.34, 33.64], [-10.73, -1.1, 34.45], [-0.0, 5.27, 7.78], [-2.28, 6.59, 8.49], [-2.27, 3.95, 10.23], [-11.4, 1.32, 11.82], [-2.28, 6.58, 12.82], [0.0, 5.26, 14.74], [-2.28, 6.58, 15.74], [-2.28, 3.95, 17.38], [0.0, 5.26, 19.02], [-2.28, 6.58, 20.02], [0.0, 5.26, 21.94], [-2.28, 6.58, 22.95], [-2.28, 3.95, 24.58], [0.0, 5.26, 26.22], [-2.28, 6.58, 27.23], [0.0, 5.26, 29.14], [-2.26, 6.59, 30.08], [-1.99, 4.11, 31.98], [-0.32, 5.45, 33.92], [-2.64, 6.96, 34.0], [-8.29, -2.54, 52.01], [-3.76, 3.38, 52.7], [-4.99, 3.37, 50.58], [-6.43, 5.35, 50.46], [-7.87, -2.54, 48.46], [-3.62, 3.38, 48.5], [-5.0, 3.38, 46.47], [-6.44, 5.35, 46.47], [-7.85, -2.54, 44.47], [-3.59, 3.38, 44.47], [-5.0, 3.38, 42.46], [-6.44, 5.35, 42.46], [-7.82, -2.54, 40.43], [-3.6, 3.37, 40.47], [-4.97, 3.41, 38.45], [-6.43, 5.36, 38.36], [-8.12, -2.53, 36.5], [-3.55, 3.45, 36.5], [-2.59, 5.35, 52.01], [-9.46, -0.57, 52.7], [-10.69, -0.57, 50.58], [-0.73, 5.35, 50.46], [-2.17, 5.35, 48.46], [-9.32, -0.57, 48.5], [-10.7, -0.57, 46.47], [-0.74, 5.35, 46.47], [-2.15, 5.35, 44.47], [-9.29, -0.57, 44.47], [-10.7, -0.57, 42.46], [-0.74, 5.35, 42.46], [-2.18, 5.34, 40.49], [-9.26, -0.57, 40.5], [-10.73, -0.57, 38.57], [-0.74, 5.35, 38.52], [-1.99, 5.33, 36.43], [-9.4, -0.51, 36.59], [-8.29, 1.4, 52.01], [-3.76, -0.57, 52.7], [-4.99, -0.57, 50.58], [-6.43, 1.4, 50.46], [-7.87, 1.41, 48.46], [-3.62, -0.57, 48.5], [-5.0, -0.57, 46.47], [-6.44, 1.4, 46.47], [-7.85, 1.4, 44.47], [-3.59, -0.57, 44.47], [-5.0, -0.57, 42.46], [-6.44, 1.4, 42.46], [-7.81, 1.4, 40.43], [-3.57, -0.57, 40.49], [-4.96, -0.6, 38.49], [-6.36, 1.39, 38.42], [-7.88, 1.4, 36.49], [-3.61, -0.63, 36.45], [-2.59, 1.4, 52.01], [-9.46, 3.38, 52.7], [-10.69, 3.37, 50.58], [-0.73, 1.4, 50.46], [-2.17, 1.41, 48.46], [-9.32, 3.38, 48.5], [-10.7, 3.38, 46.47], [-0.74, 1.4, 46.47], [-2.15, 1.4, 44.47], [-9.29, 3.38, 44.47], [-10.7, 3.38, 42.46], [-0.74, 1.4, 42.46], [-2.14, 1.41, 40.44], [-9.25, 3.38, 40.49], [-10.71, 3.36, 38.55], [-0.74, 1.39, 38.41], [-2.25, 1.42, 36.43], [-9.34, 3.33, 36.6]], "relaxed_positions_A": [[-6.84, 1.32, 7.78], [-9.12, 2.64, 8.49], [-9.11, 0.0, 10.23], [-6.84, 1.32, 11.82], [-9.12, 2.63, 12.82], [-6.84, 1.32, 14.74], [-9.12, 2.63, 15.74], [-9.12, 0.0, 17.38], [-6.84, 1.32, 19.02], [-9.12, 2.63, 20.02], [-6.84, 1.32, 21.94], [-9.12, 2.63, 22.95], [-9.12, 0.0, 24.58], [-6.84, 1.32, 26.22], [-9.12, 2.63, 27.23], [-6.84, 1.32, 29.14], [-9.16, 2.62, 30.32], [-8.52, 0.06, 31.98], [-6.78, 1.45, 33.9], [-9.33, 2.97, 34.1], [-2.28, 1.32, 7.78], [-4.56, 2.64, 8.49], [-4.55, 0.0, 10.23], [-2.28, 1.32, 11.82], [-4.56, 2.63, 12.82], [-2.28, 1.32, 14.74], [-4.56, 2.63, 15.74], [-4.56, 0.0, 17.38], [-2.28, 1.32, 19.02], [-4.56, 2.63, 20.02], [-2.28, 1.32, 21.94], [-4.56, 2.63, 22.95], [-4.56, 0.0, 24.58], [-2.28, 1.32, 26.22], [-4.56, 2.63, 27.23], [-2.28, 1.32, 29.14], [-4.58, 2.58, 30.15], [-4.65, -0.08, 31.42], [-1.79, 1.62, 33.66], [-4.39, 2.92, 34.2], [-4.56, 5.27, 7.78], [-6.84, -1.31, 8.49], [-6.83, 3.95, 10.23], [-4.56, 5.26, 11.82], [-6.84, -1.32, 12.82], [-4.56, 5.26, 14.74], [-6.84, -1.32, 15.74], [-6.84, 3.95, 17.38], [-4.56, 5.26, 19.02], [-6.84, -1.32, 20.02], [-4.56, 5.26, 21.94], [-6.84, -1.32, 22.95], [-6.84, 3.95, 24.58], [-4.56, 5.26, 26.22], [-6.84, -1.32, 27.23], [-4.56, 5.26, 29.14], [-6.86, -1.31, 30.01], [-6.78, 3.96, 31.78], [-4.49, 5.33, 32.83], [-5.78, -1.1, 34.8], [-9.12, -2.63, 7.78], [-0.0, 2.64, 8.49], [-11.39, -3.94, 10.23], [-9.12, -2.63, 11.82], [0.0, 2.63, 12.82], [-9.12, -2.63, 14.74], [0.0, 2.63, 15.74], [0.0, 0.0, 17.38], [-9.12, -2.63, 19.02], [0.0, 2.63, 20.02], [-9.12, -2.63, 21.94], [0.0, 2.63, 22.95], [0.0, 0.0, 24.58], [-9.12, -2.63, 26.22], [0.0, 2.63, 27.23], [-9.12, -2.63, 29.14], [-11.38, -1.31, 30.19], [-0.23, -0.01, 31.77], [-8.33, -2.35, 33.6], [-10.74, -1.12, 34.48], [-0.0, 5.27, 7.78], [-2.28, 6.59, 8.49], [-2.27, 3.95, 10.23], [-11.4, 1.32, 11.82], [-2.28, 6.58, 12.82], [0.0, 5.26, 14.74], [-2.28, 6.58, 15.74], [-2.28, 3.95, 17.38], [0.0, 5.26, 19.02], [-2.28, 6.58, 20.02], [0.0, 5.26, 21.94], [-2.28, 6.58, 22.95], [-2.28, 3.95, 24.58], [0.0, 5.26, 26.22], [-2.28, 6.58, 27.23], [0.0, 5.26, 29.14], [-2.26, 6.59, 30.06], [-1.97, 4.12, 32.0], [-0.3, 5.44, 33.92], [-2.63, 6.94, 34.02], [-8.27, -2.55, 52.04], [-3.75, 3.37, 52.74], [-4.97, 3.37, 50.61], [-6.42, 5.35, 50.49], [-7.86, -2.54, 48.49], [-3.6, 3.38, 48.54], [-4.99, 3.38, 46.51], [-6.42, 5.35, 46.51], [-7.84, -2.55, 44.5], [-3.58, 3.38, 44.5], [-4.99, 3.38, 42.5], [-6.42, 5.35, 42.5], [-7.81, -2.54, 40.46], [-3.59, 3.37, 40.5], [-4.96, 3.41, 38.48], [-6.43, 5.36, 38.38], [-8.11, -2.53, 36.5], [-3.53, 3.45, 36.53], [-2.58, 5.35, 52.04], [-9.45, -0.58, 52.74], [-10.67, -0.58, 50.61], [-0.72, 5.35, 50.49], [-2.16, 5.35, 48.49], [-9.3, -0.57, 48.54], [-10.69, -0.57, 46.51], [-0.73, 5.35, 46.51], [-2.14, 5.35, 44.5], [-9.27, -0.57, 44.5], [-10.69, -0.57, 42.5], [-0.73, 5.35, 42.5], [-2.17, 5.34, 40.51], [-9.25, -0.57, 40.53], [-10.71, -0.57, 38.58], [-0.73, 5.36, 38.54], [-1.98, 5.33, 36.46], [-9.39, -0.5, 36.59], [-8.27, 1.4, 52.04], [-3.75, -0.58, 52.74], [-4.97, -0.58, 50.61], [-6.42, 1.4, 50.49], [-7.86, 1.4, 48.49], [-3.6, -0.57, 48.54], [-4.99, -0.57, 46.51], [-6.42, 1.4, 46.51], [-7.84, 1.4, 44.5], [-3.58, -0.57, 44.5], [-4.99, -0.57, 42.5], [-6.42, 1.4, 42.5], [-7.8, 1.4, 40.46], [-3.57, -0.57, 40.52], [-4.95, -0.62, 38.52], [-6.35, 1.38, 38.44], [-7.87, 1.4, 36.51], [-3.6, -0.64, 36.46], [-2.58, 1.4, 52.04], [-9.45, 3.37, 52.74], [-10.67, 3.37, 50.61], [-0.72, 1.4, 50.49], [-2.16, 1.4, 48.49], [-9.3, 3.38, 48.54], [-10.69, 3.38, 46.51], [-0.73, 1.4, 46.51], [-2.14, 1.4, 44.5], [-9.27, 3.38, 44.5], [-10.69, 3.38, 42.5], [-0.73, 1.4, 42.5], [-2.13, 1.41, 40.46], [-9.24, 3.38, 40.53], [-10.7, 3.36, 38.58], [-0.73, 1.39, 38.42], [-2.24, 1.42, 36.44], [-9.33, 3.32, 36.62]], "largest_force_eV_per_A": 0.042}, "run_times": ["structure search with the learned potential PET-MAD and D3 (172 atoms): 233 s on 16 vCPUs (AMD EPYC).", "r²SCAN+rVV10 potentials and edges of a bulk crystal in our DFT code, 2 runs (2 to 5 atoms): 4 to 9 s each on 16 vCPUs (AMD EPYC).", "HSE06 band edges of a bulk crystal in our DFT code, 2 runs (2 to 5 atoms): 6 to 8 s each on 16 vCPUs (AMD EPYC).", "r²SCAN+rVV10 relaxation of a slab in our DFT code, 3 runs (72 to 172 atoms): 92 to 360 s each on 16 vCPUs (Intel Xeon).", "r²SCAN+rVV10 single point of a slab in our DFT code, 3 runs (72 to 172 atoms): 44 to 562 s each on 16 vCPUs (Intel Xeon)."]}